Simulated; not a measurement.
{"series": "Paramagnetic pairs with P on a site of Si in α-quartz SiO₂, at the charge 0", "what_changes": "its partner (a small v is a vacancy)", "about": "These values are gathered from the members' own records, and the series may have further members that aren't given here. A pair of members is compared in the methods that have both. The methods disagree on it if two put it in opposite orders, each by more than any stated margin, and it's otherwise too close to tell if one is within that margin. Signs are counted likewise. A percentage is null where the mean size is within the margin. Agreement between methods doesn't show that they're right.", "quantities": [{"quantity": "the principal hyperfine coupling of ¹⁷O, for the shell and along the axis where it's largest in HSE06, in MHz", "methods_and_checks": ["These are calculated by DFT in VASP, in HSE06, a dielectric-dependent PBE0, r²SCAN and PBEsol, all at HSE06's static structure, with no spin–orbit coupling. Even in the hybrids, a small isotropic part can be off by tens of per cent or more for that reason, as each record's tests on radicals show. Each cell has one k-point. For the same spin density a coupling goes as 1/S. Against measured couplings, HSE06's median error in size was 7% for nuclei other than transition-metal guests' own, which passed our check, and 39% for those, which missed it: d³ and d⁵ ions were too small, and the d⁷ and d⁸ ions of Co, Ni and Cu too large."], "members": [{"member": "C_O, S = 1/2", "HSE06": -39.8, "DD-PBE0": -39.7, "r²SCAN": -43.3, "PBEsol": -39.9}, {"member": "C_Si, S = 1/2", "note": "never the lowest charge", "HSE06": -81.1, "DD-PBE0": -81.2, "r²SCAN": -89.6, "PBEsol": -80.1}, {"member": "Ge_Si, S = 1/2", "note": "never the lowest charge", "HSE06": -218.0, "DD-PBE0": -224.0, "r²SCAN": -225.0, "PBEsol": -209.0}, {"member": "Hf_Si, S = 1/2", "note": "never the lowest charge", "HSE06": -220.0, "DD-PBE0": -225.0, "r²SCAN": -228.0, "PBEsol": -213.0}, {"member": "Mg_Si, S = 1/2", "HSE06": -273.0, "DD-PBE0": -324.0, "r²SCAN": -260.0, "PBEsol": -170.0}, {"member": "O_i, S = 1/2", "HSE06": -294.0, "DD-PBE0": -322.0, "r²SCAN": -331.0, "PBEsol": -237.0}, {"member": "S_O, S = 1/2", "note": "never the lowest charge", "HSE06": -142.0, "DD-PBE0": -147.0, "r²SCAN": -152.0, "PBEsol": -135.0}, {"member": "Sn_Si, S = 1/2", "HSE06": -185.0, "DD-PBE0": -191.0, "r²SCAN": -189.0, "PBEsol": -178.0}, {"member": "Zr_Si, S = 1/2", "note": "a small coupling of Zr is rough; never the lowest charge", "HSE06": -207.0, "DD-PBE0": -212.0, "r²SCAN": -215.0, "PBEsol": -200.0}, {"member": "v_O, S = 1/2", "HSE06": -122.0, "DD-PBE0": -125.0, "r²SCAN": -129.0, "PBEsol": -116.0}, {"member": "v_Si, S = 1/2", "HSE06": -290.0, "DD-PBE0": -320.0, "r²SCAN": -329.0, "PBEsol": -239.0}], "agreement": {"margin": 1.0, "all methods": {"on_each_member's_sign": {"agree": 11, "disagree": 0}, "on_each_pair's_order": {"agree": 47, "disagree": 7, "too_close_to_tell": 1}}, "DD-PBE0 against HSE06": {"on_each_member's_sign": {"agree": 11, "disagree": 0}, "on_each_pair's_order": {"agree": 52, "disagree": 2, "too_close_to_tell": 1}, "mean_difference": -12.6, "mean_absolute_difference_as_percent_of_the_mean_size": 6.7, "mean_absolute_difference_in_changes_between_members_as_percent_of_their_mean_size": 16.5}, "r²SCAN against HSE06": {"on_each_member's_sign": {"agree": 11, "disagree": 0}, "on_each_pair's_order": {"agree": 55, "disagree": 0}, "mean_difference": -10.8, "mean_absolute_difference_as_percent_of_the_mean_size": 7.0, "mean_absolute_difference_in_changes_between_members_as_percent_of_their_mean_size": 15.1}, "PBEsol against HSE06": {"on_each_member's_sign": {"agree": 11, "disagree": 0}, "on_each_pair's_order": {"agree": 50, "disagree": 5}, "mean_difference": 23.2, "mean_absolute_difference_as_percent_of_the_mean_size": 12.3, "mean_absolute_difference_in_changes_between_members_as_percent_of_their_mean_size": 32.0}}}, {"quantity": "the principal hyperfine coupling of ²⁹Si, for the shell and along the axis where it's largest in HSE06, in MHz", "methods_and_checks": ["These are calculated by DFT in VASP, in HSE06, a dielectric-dependent PBE0, r²SCAN and PBEsol, all at HSE06's static structure, with no spin–orbit coupling. Even in the hybrids, a small isotropic part can be off by tens of per cent or more for that reason, as each record's tests on radicals show. Each cell has one k-point. For the same spin density a coupling goes as 1/S. Against measured couplings, HSE06's median error in size was 7% for nuclei other than transition-metal guests' own, which passed our check, and 39% for those, which missed it: d³ and d⁵ ions were too small, and the d⁷ and d⁸ ions of Co, Ni and Cu too large."], "members": [{"member": "C_O, S = 1/2", "HSE06": 49.4, "DD-PBE0": 53.6, "r²SCAN": 53.9, "PBEsol": 42.9}, {"member": "C_Si, S = 1/2", "note": "never the lowest charge", "HSE06": -13.0, "DD-PBE0": -10.4, "r²SCAN": -15.1, "PBEsol": -18.3}, {"member": "Ge_Si, S = 1/2", "note": "never the lowest charge", "HSE06": -35.1, "DD-PBE0": -32.0, "r²SCAN": -35.9, "PBEsol": -41.1}, {"member": "Hf_Si, S = 1/2", "note": "never the lowest charge", "HSE06": -41.1, "DD-PBE0": -37.8, "r²SCAN": -42.8, "PBEsol": -46.7}, {"member": "Mg_Si, S = 1/2", "HSE06": 35.3, "DD-PBE0": 40.1, "r²SCAN": 31.6, "PBEsol": 24.8}, {"member": "O_i, S = 1/2", "HSE06": 5.53, "DD-PBE0": 5.39, "r²SCAN": 6.22, "PBEsol": 5.89}, {"member": "S_O, S = 1/2", "note": "never the lowest charge", "HSE06": -18.8, "DD-PBE0": -16.5, "r²SCAN": -20.0, "PBEsol": -24.0}, {"member": "Sn_Si, S = 1/2", "HSE06": -20.6, "DD-PBE0": -18.5, "r²SCAN": -20.9, "PBEsol": -24.6}, {"member": "Zr_Si, S = 1/2", "note": "a small coupling of Zr is rough; never the lowest charge", "HSE06": -35.0, "DD-PBE0": -32.0, "r²SCAN": -36.7, "PBEsol": -40.4}, {"member": "v_O, S = 1/2", "HSE06": -1061.0, "DD-PBE0": -1094.0, "r²SCAN": -1054.0, "PBEsol": -994.0}, {"member": "v_Si, S = 1/2", "HSE06": 11.0, "DD-PBE0": 11.0, "r²SCAN": 13.4, "PBEsol": 12.4}], "agreement": {"margin": 1.0, "all methods": {"on_each_member's_sign": {"agree": 11, "disagree": 0}, "on_each_pair's_order": {"agree": 53, "disagree": 0, "too_close_to_tell": 2}}, "DD-PBE0 against HSE06": {"on_each_member's_sign": {"agree": 11, "disagree": 0}, "on_each_pair's_order": {"agree": 54, "disagree": 0, "too_close_to_tell": 1}, "mean_difference": -0.704, "mean_absolute_difference_as_percent_of_the_mean_size": 4.4, "mean_absolute_difference_in_changes_between_members_as_percent_of_their_mean_size": 3.6}, "r²SCAN against HSE06": {"on_each_member's_sign": {"agree": 11, "disagree": 0}, "on_each_pair's_order": {"agree": 53, "disagree": 0, "too_close_to_tell": 2}, "mean_difference": 0.281, "mean_absolute_difference_as_percent_of_the_mean_size": 2.0, "mean_absolute_difference_in_changes_between_members_as_percent_of_their_mean_size": 1.6}, "PBEsol against HSE06": {"on_each_member's_sign": {"agree": 11, "disagree": 0}, "on_each_pair's_order": {"agree": 53, "disagree": 0, "too_close_to_tell": 2}, "mean_difference": 1.84, "mean_absolute_difference_as_percent_of_the_mean_size": 8.8, "mean_absolute_difference_in_changes_between_members_as_percent_of_their_mean_size": 7.3}}}]}